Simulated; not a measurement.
{"formula": "TaPd2Pt", "space_group": "I-4m2", "property": "plasma frequency and Fermi velocity", "method": {"name": "r²SCAN", "program": "The DFT code and BoltzTraP2 26.3.1", "known_error": "In our tests on 28 metals, its plasma frequencies missed the measured ones by 13% in the median and were mostly too high, most of all in the magnets Fe and FeSn, at 1.7 and 2.6 times the measured."}, "notes": ["BoltzTraP2 interpolated the bands from 301 irreducible k-points. The sums over the Fermi surface are at 300 K, without spin–orbit coupling. The plasma frequency is Drude's, unscreened. All electrons are taken to have one mean free path λ, which isn't calculated. Correlations that make electrons heavier are left out."], "values": {"plasma_frequency_eV": 4.5, "rms_fermi_velocity_1e5_m_per_s": 6.07, "resistivity_times_mean_free_path_1e-16_ohm_m2": 15.4, "lowest_plasma_frequency_eV": 4.44, "highest_plasma_frequency_eV": 4.62, "resistivity_times_mean_free_path_along_best_axis_1e-16_ohm_m2": 14.1, "resistivity_times_mean_free_path_along_worst_axis_1e-16_ohm_m2": 16.1}, "structure": {"cell": {"a": 3.926, "c": 7.94}, "sites": [["Ta", "2a", 0, 0, 0], ["Pd", "2b", 0, 0, 0.5], ["Pd", "2c", 0, 0.5, 0.25], ["Pt", "2d", 0, 0.5, 0.75]], "relaxed_in": "r²SCAN", "starting_structure": "a guess, made by putting other elements into another crystal's structure, and relaxing or resizing it with learned potentials"}, "ground_state": {"method": "r²SCAN", "program": "dft", "energy_above_hull_meV_per_atom": 0, "magnetic_order": "none"}, "notes_on_the_results": {"notes": ["The plasma frequency is 4.44 eV in the ab plane and 4.62 along c, with a root mean square of 4.50. On their own k-mesh, these sums have 0.32 states per eV and atom at the Fermi level.", "The resistivity times λ is 16.1 × 10⁻¹⁶ Ω m² in the ab plane and 14.1 along c, with a harmonic mean of 15.4."]}, "run_times": {"this_property": ["r²SCAN single point with band energies, 3 runs (4 atoms, 800 k-points): from 13 s (bands at 114 k-points) to 21 s (bands at 320 k-points) on 4 vCPUs (AMD EPYC), summing to 51 s.", "BoltzTraP2, band interpolation and Boltzmann transport, 2 runs (4 atoms, 4 bands): 9 s (301 irreducible k-points) and 10 s (114 irreducible k-points) on 4 vCPUs (AMD EPYC).", "Together these used 4.7 vCPU-minutes."]}}